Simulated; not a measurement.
{"reaction": "WOCl4 + CH3OH → W(CH3O)(OH)Cl4", "what": "Addition in the gas: the H–CH3O bond of CH3OH adds across W=O, with CH3O going to W.", "about": "One reaction of two uncharged molecules in the gas. The first is a precursor for atomic layer or chemical vapour deposition, a fragment of one or the product of its earlier exchanges, and the other a co-reactant, etchant, by-product or radical that it may meet. Such reactions run where doses overlap, and are only analogues of those on a surface. The reaction was listed by rule, so the same pair may react faster in another way, and its molecules may never have been made. Each is taken as a monomer, though some, such as BH3 and many of Al's, dimerise. Formulas show which atoms are joined, and no multiple bonds.", "method": {"program": "PySCF 2.15.1, in Gaussian basis sets with density fitting. Elements beyond Kr have scalar-relativistic core potentials, and lighter ones no relativity.", "search": "The learned potential OrbMol-v2 searched each molecule's shapes, conformers and spins. It sought the path from random guesses with the bonds half made, and by drawing the free molecules together, and followed each saddle down on both sides. Isomers of one complex are taken to interconvert freely.", "structures": "The lowest few forms of each molecule and the lowest path's saddles were relaxed in ωB97X-D3(BJ), in def2-TZVP with def2-SVP on C and H. So were that path's intermediates, and the reactants' complex and the deepest one where the potential binds them by over 34 kJ/mol, in one whole spin. That functional also gave the harmonic vibrations (by finite differences), the dipoles, the Mayer bond orders and the Hirshfeld charges, whose free atoms are spherical, spin-restricted Hartree–Fock ones. A structure that is marked as repeated is ωB97X-V's instead, as are its vibrations.", "energies": "Single points on those structures in def2-TZVPD, with no counterpoise correction. ωB97M-V is the main method, and each molecule has the spin that is lowest in it. Open shells are unrestricted, and so is a singlet saddle, pair's complex or molecule with a partly filled d shell, where ωB97X-D3(BJ) finds that lower. Those states were tested for stability only in that functional, from which the others start. The d⁰ molecules of Cr, Ru and Os were tested too, unless a doubt says otherwise, but are taken as open shells only where all four functionals prefer that by 8 kJ/mol or more, since exact exchange favours it. Other singlet molecules are restricted and untested. r²SCAN has no exact exchange, and usually puts barriers too low. Spin–orbit coupling is left out, but for the levels of free O, OH and halogen atoms, which are from separate first-order PBE0 runs in our DFT code.", "CCSD(T)": "On restricted Hartree–Fock orbitals with a frozen core, in def2-TZVPP, plus MP2's change on going to def2-QZVPP. It isn't extrapolated to a complete basis. Transition metals' outer s and p shells, and the d shells of Ga to Br and In to I, are correlated in these valence bases with no counterpoise correction, which overbinds their saddles and complexes (by up to 26 kJ/mol, or 39%, in a few tests in MP2).", "thermal_terms": "Ideal gases at 1 bar, of rigid rotors with unscaled harmonic vibrations, each in one conformer. The entropy of modes under about 100 cm⁻¹ is damped by Grimme's formula. All the methods share these terms.", "rates": "Transition-state theory from the free reactants over each saddle, with Eckart's tunnelling. That is in series with their meeting, as hard spheres 5 Å across, and with the products' parting, by detailed balance with such a meeting (or for a single product, with its falling apart at kT/h). They're forward rates, in the limit of high pressure, with any complex in a steady state. An error of 10 kJ/mol changes one eightfold at 300 °C. The shared entropies' error can be tenfold too, and isn't in the spread."}, "known_errors": ["Against measurements on small molecules, ωB97M-V missed three of our five marks. Its reaction enthalpies are off by 7 kJ/mol on average (8%) in 27 cases with no transition metal, which passed, and by 20 (24%) in 14 with one, which missed. Its 16 rates of abstraction are off threefold on average, which passed. Its 12 other rates are off twentyfold, and their changes between like cases by 106%, which missed. The worst are its only two of transition metals: Ti(NMe2)4 with NH3 is ten million times too slow, for no known reason, and Fe(CO)4 with H2, which changes spin, 20,000 times too fast. Its 20 activation energies are off by 7 kJ/mol (42%), which missed. In that order CCSD(T), which lacks that Ti case, is off by 6%, 16%, elevenfold, eightfold and 21%. Four more cases have no calculated rate. Nearly all the rates are of silanes and germanes, and none is of Mo, W, Ru, Rh or Ir, nor of an exchange between centres, a silylation, an addition to an oxo or a transfer of O.", "In 47 random cases with a rate, most of them small, a separate search from other random starts gave one over ten times higher in 1 (2%), by 300,000 times, and over ten times lower in 2.", "DFT refines only the potential's lowest saddle for a stage, unless that fails. "], "molecules": {"WOCl4": {"spin": "singlet", "charges_e": ["W +0.69"], "dipole_D": 0.46, "symmetry_number": 4}, "CH3OH": {"spin": "singlet", "reacting_bonds": ["H–O 0.96 Å, order 0.98"], "dipole_D": 1.78, "symmetry_number": 1}, "W(CH3O)(OH)Cl4": {"spin": "singlet", "reacting_bonds": ["W–O 1.81 Å, order 1.33", "H–O 0.96 Å, order 0.92"], "charges_e": ["W +0.68"], "dipole_D": 2.09, "symmetry_number": 1}}, "the_parted_bond_in_the_product": "H–O 4.25 Å, order 0.00", "reaction_enthalpy_at_298_K_kJ_mol": {"ωB97M-V": -30.1, "PW6B95-D3(BJ)": -37.0, "PBE0-D3(BJ)": -37.6, "r²SCAN-D4": -50.9, "CCSD(T)": -22.0, "range": "28.9 kJ/mol, 81% of their mean size", "signs": "agree"}, "of_which_zero_point_kJ_mol": 3.3, "reaction_entropy_at_298_K_J_mol_K": -155.0, "ωB97M-V_reaction_free_energy_at_1_bar_kJ_mol": {"100 °C": 28.2, "200 °C": 44.0, "300 °C": 59.7, "400 °C": 75.1}, "paths": [{"whole_spin": "singlet", "tries": 192, "path": "The lowest found. A lower one may exist.", "stages": [{"repeated": "So it was repeated in ωB97X-V, which gave any structure and vibrations here. ", "saddle_between": "the reactants' complex and the product, by descents in DFT", "imaginary_mode_cm-1": "1408i", "enthalpy_over_the_free_reactants_at_298_K_kJ_mol": {"ωB97M-V": 65.7, "PW6B95-D3(BJ)": 59.7, "PBE0-D3(BJ)": 55.2, "r²SCAN-D4": 40.3, "CCSD(T)": 67.1, "range": "26.8 kJ/mol, 47% of their mean size", "signs": "agree"}, "of_which_zero_point_kJ_mol": -5.3, "entropy_at_298_K_J_mol_K": -165.9, "parting": ["H–O 1.28 Å, order 0.36"], "forming": ["W–O 2.06 Å, order 0.72", "H–O 1.17 Å, order 0.53"], "charge_on_the_first_reactants_atoms_e": -0.11, "structure_Å": "W 0.00 0.00 0.00; Cl 1.99 -0.36 -1.12; Cl -1.69 -0.14 -1.49; Cl 0.22 2.22 -0.64; Cl -0.08 -2.28 0.27; O -0.88 0.34 1.50; C 2.60 0.94 1.68; H 3.35 0.20 1.35; H 2.69 1.85 1.07; H 2.76 1.19 2.74; O 1.29 0.39 1.55; H 0.13 0.55 2.06"}], "lowest_complexes_found": [{"what": "the reactants' complex", "enthalpy_over_the_free_reactants_at_298_K_kJ_mol": {"ωB97M-V": -75.5, "PW6B95-D3(BJ)": -69.3, "PBE0-D3(BJ)": -67.0, "r²SCAN-D4": -69.4, "range": "8.5 kJ/mol, 12% of their mean size", "signs": "agree"}, "entropy_at_298_K_J_mol_K": -146.1, "parting": ["H–O 0.97 Å, order 0.94"], "forming": ["W–O 2.38 Å, order 0.26", "H–O 4.42 Å, order 0.00"], "charge_on_the_first_reactants_atoms_e": -0.17}]}], "rates": {"°C": [100, 200, 300, 400], "log10_rate_constant_cm3_per_molecule_and_s": {"ωB97M-V": [-23.7, -21.8, -20.5, -19.6], "PW6B95-D3(BJ)": [-22.8, -21.2, -20.0, -19.1], "PBE0-D3(BJ)": [-22.2, -20.7, -19.6, -18.8], "r²SCAN-D4": [-20.1, -19.0, -18.2, -17.6], "CCSD(T)": [-23.9, -22.0, -20.7, -19.7], "range": [3.8, 3.0, 2.5, 2.1]}, "ωB97M-V_log10_chance_per_collision": [-14.3, -12.5, -11.2, -10.3], "ωB97M-V_limited_at_300_°C_by": "a saddle", "ωB97M-V_tunnelling_factor_at_the_highest_saddle": [4.6, 2.4, 1.8, 1.5]}, "doubts": ["A single product has to lose its energy in collisions, so at a reactor's low pressure the rate can be far lower, or the product may fall apart in another way."], "run_times": ["search over shapes, conformers and spins, with the learned potential OrbMol-v2, 3 runs (6 to 12 atoms): 12 to 48 s each on 4 vCPUs (AMD EPYC).", "ωB97X-D3(BJ) relaxations and vibrations, and single points in four functionals, in PySCF, 2 runs (6 to 12 atoms): 356 to 1,543 s each on 8 vCPUs (AMD EPYC).", "ωB97X-D3(BJ) relaxations and vibrations, and single points in four functionals, in PySCF (6 atoms): 31 s on 4 vCPUs (AMD EPYC).", "search for a reaction's path, with the learned potential OrbMol-v2, 2 runs (12 atoms): 267 to 451 s each on 16 vCPUs (AMD EPYC).", "ωB97X-D3(BJ) saddle search and vibrations, and single points in four functionals, in PySCF (12 atoms): 2,520 s on 8 vCPUs (AMD EPYC).", "ωB97X-V saddle search and vibrations, and single points in four functionals, in PySCF (12 atoms): 2,289 s on 32 vCPUs (AMD EPYC).", "ωB97X-D3(BJ) relaxation of a complex, its vibrations, and single points in four functionals, in PySCF (12 atoms): 813 s on 8 vCPUs (AMD EPYC).", "CCSD(T) in a triple-zeta basis, and MP2 in that and a quadruple-zeta one, in PySCF, 2 runs (12 atoms): 2,760 to 3,173 s each on 32 vCPUs (AMD EPYC, Intel Xeon).", "CCSD(T) in a triple-zeta basis, and MP2 in that and a quadruple-zeta one, in PySCF (6 atoms): 892 s on 8 vCPUs (AMD EPYC).", "CCSD(T) in a triple-zeta basis, and MP2 in that and a quadruple-zeta one, in PySCF (6 atoms): 21 s on 4 vCPUs (AMD EPYC)."]}